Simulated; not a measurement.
{"material": "Fm-3m HoN(100) on P4₂/mnm MgSb₂O₆(100)", "family": "junctions of semiconductors and insulators", "design": {"substrate": "MgSb2O6", "film": "HoN", "fit": 1}, "method": "One abrupt interface between two stoichiometric slabs in vacuum, at 0 K, with the film strained to the substrate. Indices are on the axes of each space group's standard setting. Each crystal was relaxed beforehand in r²SCAN+rVV10 in VASP. The learned potential PET-MAD ranked its faces and endings, and with D3 chose the arrangement, and but for magnetic metals and some other magnets set the film's thinning and inner displacements and each slab's far face, which DFT holds as they are. r²SCAN+rVV10 in our DFT code (PAW, 480 eV, dipole correction) relaxed up to 6 Å on each side of the interface, and the same atoms of each slab alone, for up to three pairs of endings. The values are those of the pair with the highest work of separation less the cost of its two cuts, which is the potential's less what the bare slabs gain in DFT. Band edges are those of the unstrained bulk crystals in HSE06, plus any spin–orbit shift from r²SCAN in VASP, lined up by the atoms' potentials in each slab's middle, and followed to the interface along any field there.", "check_against_measurements": {"summary": "The valence offsets were compared with published measurements on 103 pairs, whatever face was measured, and the conduction offsets on 40, many of them derived from measured gaps. They were 0.91 and 0.93 eV off (root mean square). Half of the valence offsets were within 0.38 eV, but 19 missed by over 1 eV, and the worst by 3.9 eV. Sorted afterwards, those with a face that is said to be made neutral by a partly filled plane, or with a warning of a field, did no better than predicting no change, and those with a gap of over 6 eV were about 1.2 eV off. The work and the dipole are unchecked. About a fifth of the library was added after this comparison: most of its magnets, ordered alloys and semimetals, every crystal of over 24 atoms, and those with Pr, Nd or a noble gas.", "properties": {"valence offset": {"bar": "missed, with a mean error in a change of 0.92 eV, against a bar of 0.35 and 1.76 for predicting no change", "least_change_taken_as_resolved": "0.95 eV"}, "conduction offset": {"bar": "missed, with a mean error in a change of 0.70 eV, against a bar of 0.35 and 1.42 for predicting no change", "least_change_taken_as_resolved": "0.95 eV"}}}, "known_limit": "Where our DFT code holds a lanthanide's 4f shell in the core, it uses pslibrary's PAW files with an added f projector. That projector was set by agreement with VASP, so a repeat in VASP isn't wholly independent.", "warnings": ["The 4f electrons of Ho are held in the core, as for a trivalent atom, by pslibrary's PAW files with an added f projector that was set by agreement with VASP.", "Nothing tests how far the two crystals would react in time, or whether this interface could be grown. Other faces, endings or oxygen contents can give very different values."], "caution": "Some of these results are doubtful; see the notes after them.", "substrate": {"formula": "MgSb2O6", "space_group": "P4_2/mnm", "lattice_lengths_A": [4.65, 4.65, 9.254], "face": "(100)", "cells_in_the_ending": 1, "outer_planes_before_relaxing": "O₃, MgSb₂ at 0.9 Å, O₃ at 1.8 Å, O₃ at 2.3 Å", "on_the_relaxed_bare_face": "each element's outermost atom lies at a depth of 0.0 Å for O, 1.0 Å for Mg and 1.1 Å for Sb", "hse06_gap_eV": 3.27, "r2scan_rvv10_gap_without_spin_orbit_coupling_eV": 2.16, "spin_orbit_coupling_included": true, "bare_ionisation_energy_eV": 9.54, "bare_electron_affinity_eV": 6.26}, "film": {"formula": "HoN", "space_group": "Fm-3m", "lattice_lengths_A": [4.844, 4.844, 4.844], "face": "(100)", "cells_in_the_ending": 1, "outer_planes_before_relaxing": "HoN, HoN at 2.4 Å", "on_the_relaxed_bare_face": "each element's outermost atom lies at a depth of 0.0 Å for Ho and 0.1 Å for N", "note": "The lattice lengths are the unstrained crystal's, and the bare levels the strained film's.", "hse06_gap_eV": 0.83, "r2scan_rvv10_gap_without_spin_orbit_coupling_eV": 0.37, "spin_orbit_coupling_included": true, "bare_ionisation_energy_eV": 3.21, "bare_electron_affinity_eV": 2.39}, "fit": "4 cells of HoN(100) on 1 of MgSb₂O₆(100), with [001] along [010], in 43.0 Å² and 152 atoms; the film is strained by −4.0% and −4.5% in the plane and +1.8% along its normal", "values": {"valence_offset_eV": 2.32, "conduction_offset_eV": -0.12, "work_of_separation_J_per_m2": 1.42, "shortest_distance_across_A": 2.18, "interface_dipole_eV": -4.0, "alignment": "between types I and II, as the two conduction edges are nearly level"}, "standard_errors": {}, "definitions": {"valence_offset_eV": "The film's valence edge less the substrate's.", "conduction_offset_eV": "The film's conduction edge less the substrate's.", "work_of_separation_J_per_m2": "The energy to part the interface into two relaxed slabs, with the film still strained.", "shortest_distance_across_A": "The shortest distance between an atom of the substrate and one of the film.", "interface_dipole_eV": "How far joining raises the film's levels against the substrate's, from where a common vacuum level puts them."}, "search": ["the learned potential PET-MAD, with D3's dispersion, relaxed 32 placings, and has a work of separation of 1.89 J/m² for this one", "MgSb₂O₆ ends, before relaxing and in one cell of its face, in O₃, MgSb₂ at 0.9 Å, O₃ at 1.8 Å, O₃ at 2.3 Å", "HoN ends, before relaxing and in one cell of its face, in HoN, HoN at 2.4 Å", "the potential has no spin, and was given Y in place of Ho"], "other_endings": [], "bonding": "shortest distance across 2.18 Å (Ho–O, the film's atom first); contacts within 1.17 times their covalent radii and 0.7 Å of both atoms' shortest: Ho–O 7.0 per nm² at 2.18–2.23 Å, Ho–Sb 2.3 per nm² at 3.33 Å", "structure": {"cell_A": [[4.65, 0.0, 0.0], [0.0, 9.254, 0.0], [0.0, 0.0, 57.6]], "symbols": "O O O Mg Sb Sb O O O O O O Mg Sb Sb O O O O O O Mg Sb Sb O O O O O O Mg Sb Sb O O O O O O Mg Sb Sb O O O O O O Mg Sb Sb O O O O O O Mg Sb Sb O O O O O O Mg Sb Sb O O O Ho N Ho N Ho N Ho N Ho N Ho N Ho N Ho N Ho N Ho N Ho N Ho N Ho N Ho N Ho N Ho N Ho N Ho N Ho N Ho N Ho N Ho N Ho N Ho N Ho N Ho N Ho N Ho N Ho N Ho N Ho N Ho N Ho N Ho N Ho N Ho N Ho N Ho N Ho N Ho N", "substrate_atoms": 72, "positions_from_the_learned_potential_A": [[2.92, 6.29, 7.17], [2.92, 2.96, 7.17], [3.15, 9.25, 7.3], [2.37, 4.63, 8.15], [2.41, 1.56, 8.28], [2.41, 7.7, 8.28], [1.31, 9.25, 9.01], [1.27, 3.02, 9.12], [1.27, 6.24, 9.12], [3.68, 7.7, 9.76], [3.68, 1.56, 9.76], [3.7, 4.63, 9.72], [0.02, 0.0, 10.64], [4.64, 6.17, 10.61], [4.64, 3.08, 10.61], [0.89, 4.63, 11.49], [0.94, 1.59, 11.52], [0.94, 7.67, 11.52], [3.26, 6.21, 12.04], [3.26, 3.04, 12.04], [3.22, 0.0, 12.07], [2.33, 4.63, 12.95], [2.33, 1.55, 12.95], [2.33, 7.7, 12.95], [1.44, 0.0, 13.84], [1.4, 3.04, 13.87], [1.4, 6.21, 13.87], [3.73, 7.67, 14.36], [3.73, 1.59, 14.36], [3.76, 4.63, 14.39], [0.0, 0.0, 15.28], [0.0, 6.18, 15.28], [0.0, 3.08, 15.28], [0.89, 4.63, 16.17], [0.92, 1.59, 16.2], [0.92, 7.67, 16.2], [3.25, 6.21, 16.68], [3.25, 3.04, 16.68], [3.21, 0.0, 16.72], [2.33, 4.63, 17.6], [2.33, 1.55, 17.6], [2.33, 7.7, 17.6], [1.44, 0.0, 18.49], [1.4, 3.04, 18.52], [1.4, 6.21, 18.52], [3.73, 7.67, 19.01], [3.73, 1.59, 19.01], [3.76, 4.63, 19.04], [0.0, 0.0, 19.93], [0.0, 6.18, 19.93], [0.0, 3.08, 19.93], [0.88, 4.63, 20.84], [0.92, 1.61, 20.89], [0.9, 7.68, 20.83], [3.23, 6.2, 21.3], [3.25, 3.05, 21.39], [3.2, 0.06, 21.33], [2.33, 4.63, 22.34], [2.32, 1.58, 22.32], [2.35, 7.74, 22.16], [1.43, 9.21, 23.11], [1.39, 3.03, 23.32], [1.43, 6.3, 23.15], [3.71, 7.69, 23.56], [3.68, 1.49, 23.75], [3.72, 4.72, 23.81], [0.03, 9.19, 24.5], [0.03, 6.2, 24.49], [0.06, 2.89, 24.85], [1.11, 5.06, 25.62], [1.03, 1.26, 25.59], [0.03, 7.6, 25.82], [3.84, 0.99, 50.43], [3.84, 7.93, 50.35], [1.52, 0.99, 47.96], [3.84, 0.99, 47.97], [3.84, 0.99, 45.44], [1.52, 0.99, 45.44], [1.52, 0.99, 42.98], [3.84, 0.99, 42.98], [3.84, 0.99, 40.51], [3.84, 7.93, 40.52], [1.52, 0.99, 38.05], [3.84, 0.99, 38.05], [3.84, 0.99, 35.59], [1.52, 0.99, 35.59], [1.52, 0.99, 33.12], [3.84, 0.99, 33.12], [3.84, 0.98, 30.53], [1.51, 1.0, 30.81], [1.5, 1.0, 27.72], [3.82, 0.99, 28.22], [3.84, 5.62, 50.43], [3.84, 3.3, 50.35], [1.52, 5.62, 47.96], [3.84, 5.62, 47.97], [3.84, 5.62, 45.44], [1.52, 5.62, 45.44], [1.52, 5.62, 42.98], [3.84, 5.62, 42.98], [3.84, 5.62, 40.51], [3.84, 3.31, 40.52], [1.52, 5.62, 38.05], [3.84, 5.62, 38.05], [3.84, 5.62, 35.59], [1.52, 5.62, 35.59], [1.52, 5.62, 33.12], [3.84, 5.62, 33.12], [3.84, 5.63, 30.54], [1.51, 5.62, 30.8], [1.49, 5.61, 27.74], [3.81, 5.6, 28.24], [1.52, 3.3, 50.43], [1.52, 0.99, 50.35], [3.84, 3.3, 47.96], [1.52, 3.31, 47.97], [1.52, 3.3, 45.44], [3.84, 3.31, 45.44], [3.84, 3.3, 42.98], [1.52, 3.31, 42.98], [1.52, 3.3, 40.51], [1.52, 0.99, 40.52], [3.84, 3.3, 38.05], [1.52, 3.31, 38.05], [1.52, 3.3, 35.59], [3.84, 3.31, 35.59], [3.84, 3.3, 33.12], [1.52, 3.31, 33.12], [1.51, 3.3, 30.55], [3.84, 3.31, 30.63], [3.83, 3.31, 28.07], [1.52, 3.3, 28.25], [1.52, 7.93, 50.43], [1.52, 5.62, 50.35], [3.84, 7.93, 47.96], [1.52, 7.93, 47.97], [1.52, 7.93, 45.44], [3.84, 7.93, 45.44], [3.84, 7.93, 42.98], [1.52, 7.93, 42.98], [1.52, 7.93, 40.51], [1.52, 5.62, 40.52], [3.84, 7.93, 38.05], [1.52, 7.93, 38.05], [1.52, 7.93, 35.59], [3.84, 7.93, 35.59], [3.84, 7.93, 33.12], [1.52, 7.93, 33.12], [1.52, 7.93, 30.54], [3.85, 7.93, 30.71], [3.87, 7.92, 27.93], [1.58, 7.94, 28.27]], "relaxed_positions_A": [[2.92, 6.29, 7.17], [2.92, 2.96, 7.17], [3.15, 9.25, 7.3], [2.37, 4.63, 8.15], [2.41, 1.56, 8.28], [2.41, 7.7, 8.28], [1.31, 9.25, 9.01], [1.27, 3.02, 9.12], [1.27, 6.24, 9.12], [3.68, 7.7, 9.76], [3.68, 1.56, 9.76], [3.7, 4.63, 9.72], [0.02, 0.0, 10.64], [4.64, 6.17, 10.61], [4.64, 3.08, 10.61], [0.89, 4.63, 11.49], [0.94, 1.59, 11.52], [0.94, 7.67, 11.52], [3.26, 6.21, 12.04], [3.26, 3.04, 12.04], [3.22, 0.0, 12.07], [2.33, 4.63, 12.95], [2.33, 1.55, 12.95], [2.33, 7.7, 12.95], [1.44, 0.0, 13.84], [1.4, 3.04, 13.87], [1.4, 6.21, 13.87], [3.73, 7.67, 14.36], [3.73, 1.59, 14.36], [3.76, 4.63, 14.39], [0.0, 0.0, 15.28], [0.0, 6.18, 15.28], [0.0, 3.08, 15.28], [0.89, 4.63, 16.17], [0.92, 1.59, 16.2], [0.92, 7.67, 16.2], [3.25, 6.21, 16.68], [3.25, 3.04, 16.68], [3.21, 0.0, 16.72], [2.33, 4.63, 17.6], [2.33, 1.55, 17.6], [2.33, 7.7, 17.6], [1.44, 0.0, 18.49], [1.4, 3.04, 18.52], [1.4, 6.21, 18.52], [3.73, 7.67, 19.01], [3.73, 1.59, 19.01], [3.76, 4.63, 19.04], [0.0, 0.0, 19.93], [0.0, 6.18, 19.93], [0.0, 3.08, 19.93], [0.88, 4.63, 20.84], [0.92, 1.61, 20.89], [0.91, 7.68, 20.82], [3.22, 6.2, 21.28], [3.25, 3.05, 21.38], [3.19, 0.06, 21.32], [2.34, 4.63, 22.33], [2.33, 1.58, 22.32], [2.35, 7.74, 22.15], [1.45, 9.22, 23.12], [1.4, 3.03, 23.32], [1.45, 6.3, 23.17], [3.75, 7.68, 23.51], [3.7, 1.51, 23.74], [3.75, 4.7, 23.8], [0.02, 9.19, 24.5], [0.03, 6.2, 24.48], [0.08, 2.9, 24.84], [1.13, 5.1, 25.62], [1.02, 1.26, 25.6], [-0.06, 7.6, 25.81], [3.81, 0.97, 50.34], [3.81, 7.91, 50.26], [1.49, 0.97, 47.87], [3.82, 0.97, 47.88], [3.82, 0.97, 45.36], [1.49, 0.97, 45.36], [1.49, 0.97, 42.89], [3.82, 0.97, 42.89], [3.82, 0.97, 40.43], [3.82, 7.91, 40.43], [1.49, 0.97, 37.96], [3.82, 0.97, 37.96], [3.82, 0.97, 35.5], [1.49, 0.97, 35.5], [1.49, 0.97, 33.03], [3.82, 0.97, 33.04], [3.81, 0.96, 30.48], [1.49, 0.98, 30.7], [1.47, 0.98, 27.71], [3.79, 0.97, 28.18], [3.81, 5.6, 50.34], [3.81, 3.28, 50.26], [1.49, 5.6, 47.87], [3.82, 5.6, 47.88], [3.82, 5.6, 45.36], [1.49, 5.6, 45.36], [1.49, 5.6, 42.89], [3.82, 5.6, 42.89], [3.82, 5.6, 40.43], [3.82, 3.29, 40.43], [1.49, 5.6, 37.96], [3.82, 5.6, 37.96], [3.82, 5.6, 35.5], [1.49, 5.6, 35.5], [1.49, 5.6, 33.03], [3.82, 5.6, 33.04], [3.81, 5.61, 30.49], [1.48, 5.6, 30.69], [1.46, 5.59, 27.73], [3.79, 5.59, 28.2], [1.49, 3.28, 50.34], [1.49, 0.97, 50.26], [3.82, 3.28, 47.87], [1.49, 3.29, 47.88], [1.49, 3.29, 45.36], [3.82, 3.29, 45.36], [3.82, 3.29, 42.89], [1.49, 3.29, 42.89], [1.49, 3.29, 40.43], [1.49, 0.97, 40.43], [3.82, 3.29, 37.96], [1.49, 3.29, 37.96], [1.49, 3.29, 35.5], [3.82, 3.29, 35.5], [3.82, 3.29, 33.03], [1.49, 3.29, 33.04], [1.49, 3.29, 30.5], [3.81, 3.28, 30.54], [3.81, 3.29, 28.02], [1.49, 3.28, 28.21], [1.49, 7.91, 50.34], [1.49, 5.6, 50.26], [3.82, 7.91, 47.87], [1.49, 7.91, 47.88], [1.49, 7.91, 45.36], [3.82, 7.91, 45.36], [3.82, 7.91, 42.89], [1.49, 7.91, 42.89], [1.49, 7.91, 40.43], [1.49, 5.6, 40.43], [3.82, 7.91, 37.96], [1.49, 7.91, 37.96], [1.49, 7.91, 35.5], [3.82, 7.91, 35.5], [3.82, 7.91, 33.03], [1.49, 7.91, 33.04], [1.5, 7.92, 30.49], [3.83, 7.91, 30.61], [3.85, 7.9, 27.9], [1.55, 7.92, 28.22]], "largest_force_eV_per_A": 0.049}, "notes_on_the_results": {"warnings": ["The slab of HoN carries a field, by which its levels are put 0.14 eV higher at the interface than in its middle. The values are less sure for that.", "In the slab of HoN, the elements' potentials have shifted from the bulk's by amounts that differ by 0.32 eV, and their mean places its edges.", "The joined cell has next to no gap in r²SCAN, so the offsets depend on how the states there are filled."]}, "run_times": ["structure search with the learned potential PET-MAD and D3 (152 atoms): 241 s on 16 vCPUs (Intel Xeon).", "r²SCAN+rVV10 potentials and edges of a bulk crystal in our DFT code, 2 runs (2 to 18 atoms): 5 to 7 s each on 16 vCPUs (AMD EPYC).", "HSE06 band edges of a bulk crystal in our DFT code (18 atoms): 8 s on 16 vCPUs (AMD EPYC).", "HSE06 band edges of a bulk crystal in our DFT code (2 atoms): 7 s on 16 vCPUs (AMD EPYC).", "r²SCAN+rVV10 relaxation of a slab in our DFT code, 3 runs (72 to 152 atoms): 63 to 595 s each on 16 vCPUs (AMD EPYC, Intel Xeon).", "r²SCAN+rVV10 single point of a slab in our DFT code, 3 runs (72 to 152 atoms): 32 to 205 s each on 16 vCPUs (AMD EPYC, Intel Xeon)."]}